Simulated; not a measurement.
{"material": "amorphous Si₆₃Al₃₇ oxynitride with 27% N", "family": "silicate, aluminate and oxynitride glasses", "design": {"Al": 37, "Mg": 0, "Sr": 0, "La": 0, "Y": 0, "Sc": 0, "Ta": 0, "Ti": 0, "nitrogen": 27}, "nominal_atomic_percent": {"Si": 24.24, "Al": 14.24, "O": 44.91, "N": 16.61}, "method": "One small cell of this glass, which a learned potential quenched from the melt. r²SCAN in the DFT code relaxed the atoms without spin, in a cell whose volume the potential had set, and HSE06 was run on the result. A gap lies between a cell's highest filled and lowest empty levels at Γ, so tail and defect states count. The formation energy is from the elements' crystals and O₂ and N₂ molecules, with no correction. The quench is many orders of magnitude faster than any real melt's, and the glass has no hydrogen or pores, so a deposited film may be denser or lighter. This composition may crystallise, unmix or lose nitrogen when it is really melted.", "check_against_measurements": "None of these values has been checked against measurements.", "atoms_in_the_cell": {"Al": 11, "N": 13, "O": 35, "Si": 19}, "shows_crystalline_order": false, "formation_energy_ev_per_atom": -2.415, "r2scan_gap_ev": 3.615, "hse06_gap_ev": 4.533, "relaxation": {"converged": true, "steps": 6, "energy_change_ev": -0.107, "largest_force_left_ev_per_angstrom": 0.026}, "structure_from_the_learned_potential": {"cubic_cell_side_angstrom": 9.928, "positions_angstrom": {"Al": [[8.08, 0.164, 9.248], [7.469, 5.429, 9.221], [5.158, 1.287, 9.54], [3.44, 0.953, 4.313], [8.866, 9.489, 6.087], [2.385, 7.725, 7.48], [8.487, 6.463, 4.74], [8.895, 7.424, 7.717], [6.239, 8.934, 4.098], [3.877, 2.867, 6.894], [5.705, 1.633, 2.609]], "N": [[5.148, 4.875, 2.694], [3.107, 7.142, 5.886], [1.782, 4.813, 9.505], [6.774, 1.381, 8.752], [3.516, 4.629, 7.379], [2.688, 9.319, 3.815], [8.021, 4.953, 5.672], [3.389, 7.036, 8.925], [2.482, 9.357, 8.346], [6.074, 9.793, 2.472], [7.304, 9.878, 5.323], [4.712, 9.5, 0.105], [6.72, 4.217, 8.039]], "O": [[9.916, 4.341, 7.522], [4.84, 7.586, 3.924], [3.828, 1.834, 8.372], [0.62, 5.783, 1.664], [9.337, 0.935, 0.21], [8.833, 9.191, 7.894], [4.046, 2.319, 3.287], [4.42, 4.642, 0.039], [8.237, 2.449, 6.69], [8.871, 7.703, 5.919], [0.799, 6.871, 7.718], [5.487, 5.777, 5.921], [2.333, 8.689, 1.112], [0.061, 5.938, 4.14], [0.425, 0.381, 5.657], [2.489, 6.695, 3.315], [0.338, 3.187, 1.276], [0.38, 3.057, 5.366], [5.663, 2.344, 6.446], [5.466, 2.551, 1.072], [9.11, 6.064, 9.249], [6.989, 4.841, 0.816], [2.767, 1.893, 5.686], [5.656, 7.259, 1.489], [0.989, 0.819, 2.372], [0.414, 8.187, 2.766], [1.284, 1.887, 7.654], [6.592, 2.274, 3.965], [7.229, 6.626, 7.786], [2.013, 1.538, 0.177], [2.577, 4.108, 2.225], [4.96, 0.363, 4.917], [7.112, 7.029, 3.7], [7.351, 8.781, 0.203], [3.526, 4.473, 4.817]], "Si": [[0.88, 6.636, 2.986], [0.597, 1.613, 0.995], [9.114, 3.782, 6.219], [6.329, 1.307, 5.23], [5.54, 4.25, 1.101], [2.321, 1.065, 8.6], [6.784, 5.348, 6.765], [1.361, 4.439, 1.199], [3.303, 8.578, 9.701], [5.716, 6.519, 2.923], [1.112, 1.762, 6.04], [3.358, 5.34, 8.963], [3.774, 3.992, 3.292], [1.624, 9.25, 2.476], [3.207, 7.775, 4.309], [5.992, 8.845, 1.065], [0.54, 5.438, 8.547], [6.919, 2.599, 7.662], [3.858, 5.588, 6.021]]}}, "structure_relaxed_by_dft": {"cubic_cell_side_angstrom": 9.928, "positions_angstrom": {"Al": [[8.087, 0.148, 9.249], [7.469, 5.443, 9.216], [5.155, 1.253, 9.517], [3.428, 0.946, 4.295], [8.858, 9.485, 6.075], [2.398, 7.725, 7.482], [8.503, 6.444, 4.732], [8.891, 7.428, 7.711], [6.218, 8.98, 4.109], [3.865, 2.851, 6.897], [5.751, 1.65, 2.629]], "N": [[5.156, 4.883, 2.683], [3.099, 7.131, 5.873], [1.785, 4.829, 9.515], [6.783, 1.375, 8.765], [3.518, 4.617, 7.376], [2.685, 9.304, 3.798], [8.027, 4.961, 5.687], [3.413, 7.031, 8.913], [2.448, 9.35, 8.349], [6.078, 9.807, 2.474], [7.289, 9.89, 5.339], [4.708, 9.489, 0.109], [6.719, 4.223, 8.043]], "O": [[9.895, 4.32, 7.558], [4.849, 7.583, 3.92], [3.814, 1.82, 8.373], [0.608, 5.758, 1.675], [9.335, 0.942, 0.206], [8.838, 9.195, 7.884], [4.045, 2.328, 3.294], [4.446, 4.649, 0.026], [8.232, 2.445, 6.712], [8.877, 7.7, 5.908], [0.814, 6.849, 7.692], [5.478, 5.774, 5.928], [2.323, 8.669, 1.097], [0.101, 5.953, 4.166], [0.42, 0.387, 5.65], [2.496, 6.706, 3.271], [0.336, 3.177, 1.281], [0.372, 3.064, 5.384], [5.649, 2.348, 6.467], [5.505, 2.559, 1.085], [9.11, 6.096, 9.234], [7.01, 4.866, 0.826], [2.753, 1.892, 5.672], [5.646, 7.266, 1.487], [0.986, 0.805, 2.362], [0.409, 8.176, 2.764], [1.274, 1.886, 7.652], [6.595, 2.3, 4.002], [7.216, 6.633, 7.792], [2.01, 1.53, 0.178], [2.59, 4.112, 2.216], [4.949, 0.384, 4.914], [7.135, 7.009, 3.686], [7.349, 8.781, 0.217], [3.51, 4.492, 4.801]], "Si": [[0.881, 6.633, 2.982], [0.593, 1.601, 0.993], [9.103, 3.781, 6.239], [6.314, 1.316, 5.244], [5.566, 4.25, 1.097], [2.295, 1.056, 8.599], [6.787, 5.356, 6.769], [1.363, 4.425, 1.203], [3.299, 8.581, 9.689], [5.739, 6.521, 2.918], [1.095, 1.765, 6.044], [3.366, 5.339, 8.966], [3.787, 4.004, 3.286], [1.614, 9.234, 2.452], [3.208, 7.761, 4.294], [5.988, 8.85, 1.076], [0.533, 5.448, 8.547], [6.917, 2.599, 7.684], [3.85, 5.587, 6.021]]}}, "run_times": ["a learned potential's quench at 7 K/ps in LAMMPS, 4 melts to a run, 4 runs (400 to 403 atoms): 4,455 to 4,925 s each on 4 vCPUs (AMD EPYC).", "a learned potential's quench of 6 small cells in LAMMPS (78 atoms): 230 s on 4 vCPUs (AMD EPYC).", "r²SCAN relaxation, 6 runs (78 atoms): 15 to 64 s each on 16 vCPUs (Intel Xeon).", "r²SCAN single point, 6 runs (78 atoms): 6 to 14 s each on 16 vCPUs (AMD EPYC, Intel Xeon).", "HSE06 single point, 6 runs (78 atoms): 10 to 46 s each on 16 vCPUs (AMD EPYC, Intel Xeon)."]}